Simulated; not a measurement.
{"material": "amorphous Si₄₇Ta₄₃Al₁₀ oxynitride with 35% N", "family": "silicate, aluminate and oxynitride glasses", "design": {"Al": 10, "Mg": 0, "Sr": 0, "La": 0, "Y": 0, "Sc": 0, "Ta": 43, "Ti": 0, "nitrogen": 35}, "nominal_atomic_percent": {"Si": 16.53, "Ta": 15.13, "Al": 3.52, "O": 42.13, "N": 22.69}, "method": "One small cell of this glass, which a learned potential quenched from the melt. r²SCAN in the DFT code relaxed the atoms without spin, in a cell whose volume the potential had set, and HSE06 was run on the result. A gap lies between a cell's highest filled and lowest empty levels at Γ, so tail and defect states count. The formation energy is from the elements' crystals and O₂ and N₂ molecules, with no correction. The quench is many orders of magnitude faster than any real melt's, and the glass has no hydrogen or pores, so a deposited film may be denser or lighter. This composition may crystallise, unmix or lose nitrogen when it is really melted.", "check_against_measurements": "None of these values has been checked against measurements.", "atoms_in_the_cell": {"Al": 3, "N": 19, "O": 34, "Si": 14, "Ta": 12}, "shows_crystalline_order": false, "formation_energy_ev_per_atom": -2.17, "r2scan_gap_ev": 2.72, "hse06_gap_ev": 3.586, "relaxation": {"converged": true, "steps": 8, "energy_change_ev": -0.312, "largest_force_left_ev_per_angstrom": 0.039}, "structure_from_the_learned_potential": {"cubic_cell_side_angstrom": 10.474, "positions_angstrom": {"Al": [[2.701, 2.793, 5.371], [8.199, 9.656, 8.856], [0.658, 10.124, 9.086]], "N": [[5.965, 7.054, 7.027], [3.113, 6.892, 6.97], [2.364, 9.855, 5.236], [9.274, 3.292, 9.886], [5.146, 2.373, 3.126], [1.265, 2.783, 4.096], [2.801, 4.44, 2.353], [3.118, 9.864, 1.986], [2.529, 7.445, 3.177], [9.454, 0.686, 5.31], [6.565, 8.896, 9.02], [8.414, 5.111, 7.599], [8.755, 3.522, 5.077], [5.476, 3.625, 8.661], [10.314, 6.341, 2.753], [0.525, 10.377, 2.958], [3.191, 4.497, 5.886], [5.104, 10.348, 3.545], [0.671, 3.988, 7.727]], "O": [[4.513, 6.015, 9.136], [5.774, 5.147, 1.335], [9.11, 2.121, 2.29], [2.263, 6.75, 0.332], [2.338, 1.707, 1.831], [2.694, 2.891, 9.169], [4.564, 2.256, 0.406], [0.539, 3.58, 1.452], [4.088, 1.6, 5.456], [5.52, 7.686, 0.803], [8.456, 0.666, 9.755], [7.554, 9.789, 6.941], [1.063, 10.342, 0.254], [7.834, 6.935, 1.665], [8.36, 1.818, 7.485], [6.74, 1.286, 5.339], [5.062, 5.232, 4.003], [0.58, 5.944, 5.321], [8.452, 6.117, 4.929], [4.658, 7.709, 4.698], [2.065, 1.881, 6.794], [2.05, 9.874, 8.049], [8.553, 4.506, 1.72], [7.151, 5.972, 9.821], [4.896, 9.54, 6.767], [10.003, 8.221, 4.732], [9.908, 6.018, 0.101], [3.922, 8.69, 9.477], [5.515, 10.272, 0.607], [0.303, 1.469, 8.654], [1.114, 6.304, 8.479], [6.365, 4.792, 6.159], [9.81, 9.136, 8.647], [4.293, 1.145, 8.348]], "Si": [[7.997, 0.793, 6.246], [4.352, 2.526, 9.256], [9.162, 6.011, 1.553], [1.617, 0.135, 1.709], [9.418, 3.263, 1.146], [5.387, 8.91, 10.21], [1.733, 3.109, 2.471], [6.169, 8.703, 7.384], [6.549, 6.461, 0.772], [8.033, 4.828, 5.895], [9.111, 1.874, 8.949], [9.896, 6.631, 4.396], [1.477, 2.592, 8.15], [5.374, 1.276, 4.447]], "Ta": [[6.283, 5.242, 8.249], [4.757, 4.196, 2.569], [4.479, 0.806, 1.802], [1.748, 5.49, 6.69], [9.749, 2.316, 4.142], [3.526, 9.008, 3.828], [4.687, 6.157, 5.764], [1.792, 6.222, 2.072], [0.411, 9.877, 4.697], [9.857, 5.024, 8.85], [3.352, 0.15, 6.966], [3.04, 7.06, 9.007]]}}, "structure_relaxed_by_dft": {"cubic_cell_side_angstrom": 10.474, "positions_angstrom": {"Al": [[2.69, 2.801, 5.38], [8.221, 9.661, 8.868], [0.653, 10.13, 9.073]], "N": [[5.949, 7.064, 7.04], [3.076, 6.909, 6.939], [2.375, 9.836, 5.191], [9.301, 3.302, 9.884], [5.129, 2.406, 3.15], [1.267, 2.756, 4.097], [2.819, 4.451, 2.406], [3.088, 9.882, 1.988], [2.53, 7.446, 3.12], [9.46, 0.687, 5.315], [6.583, 8.904, 9.043], [8.468, 5.119, 7.595], [8.81, 3.516, 5.065], [5.499, 3.599, 8.708], [10.307, 6.382, 2.711], [0.493, 10.411, 2.978], [3.196, 4.483, 5.908], [5.052, 10.371, 3.563], [0.67, 3.984, 7.683]], "O": [[4.438, 5.933, 9.086], [5.787, 5.099, 1.346], [9.164, 2.121, 2.258], [2.268, 6.737, 0.323], [2.279, 1.719, 1.793], [2.679, 2.925, 9.166], [4.522, 2.245, 0.428], [0.551, 3.672, 1.478], [4.091, 1.608, 5.492], [5.497, 7.638, 0.79], [8.465, 0.667, 9.775], [7.569, 9.786, 6.962], [1.016, 10.327, 0.259], [7.822, 6.944, 1.622], [8.352, 1.816, 7.498], [6.742, 1.27, 5.347], [5.084, 5.263, 4.062], [0.596, 5.886, 5.223], [8.473, 6.112, 4.927], [4.664, 7.751, 4.704], [2.068, 1.852, 6.808], [2.056, 9.888, 8.035], [8.558, 4.519, 1.717], [7.106, 5.983, 9.797], [4.916, 9.561, 6.789], [10.028, 8.207, 4.752], [9.881, 6.005, 0.07], [3.938, 8.657, 9.467], [5.511, 10.228, 0.636], [0.297, 1.468, 8.653], [1.117, 6.28, 8.468], [6.423, 4.739, 6.193], [9.823, 9.141, 8.597], [4.269, 1.155, 8.371]], "Si": [[8.01, 0.792, 6.253], [4.318, 2.53, 9.303], [9.148, 6.025, 1.526], [1.583, 0.146, 1.703], [9.442, 3.291, 1.152], [5.386, 8.878, 10.219], [1.735, 3.126, 2.475], [6.183, 8.713, 7.403], [6.534, 6.412, 0.773], [8.072, 4.823, 5.898], [9.098, 1.878, 8.962], [9.908, 6.631, 4.365], [1.464, 2.598, 8.144], [5.368, 1.305, 4.46]], "Ta": [[6.306, 5.184, 8.245], [4.757, 4.229, 2.64], [4.462, 0.775, 1.806], [1.75, 5.479, 6.632], [9.769, 2.287, 4.125], [3.514, 9.039, 3.819], [4.664, 6.258, 5.793], [1.777, 6.216, 2.053], [0.408, 9.867, 4.698], [9.917, 5.035, 8.839], [3.382, 0.177, 6.988], [3.029, 7.037, 8.999]]}}, "run_times": ["a learned potential's quench at 7 K/ps in LAMMPS, 4 melts to a run, 4 runs (398 to 401 atoms): 3,771 to 4,404 s each on 4 vCPUs (AMD EPYC).", "a learned potential's quench of 6 small cells in LAMMPS (82 atoms): 387 s on 4 vCPUs (AMD EPYC).", "r²SCAN relaxation, 6 runs (77 to 82 atoms): 45 to 210 s each on 16 vCPUs (AMD EPYC, Intel Xeon).", "r²SCAN single point, 6 runs (77 to 82 atoms): 7 to 14 s each on 16 vCPUs (AMD EPYC, Intel Xeon).", "HSE06 single point, 6 runs (77 to 82 atoms): 16 to 33 s each on 16 vCPUs (Intel Xeon)."]}